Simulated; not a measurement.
{"series": "Competing phases: a (111) superlattice of perovskite SrTiO₃ and BaZrO₃, stress-free", "what_changes": "the number of planes of each", "about": "These values are gathered from the members' own records, and the series may have further members that aren't given here. A pair of members is compared in the methods that have both. The methods disagree on it if two put it in opposite orders, each by more than any stated margin, and it's otherwise too close to tell if one is within that margin. Signs are counted likewise. A percentage is null where the mean size is within the margin. Agreement between methods doesn't show that they're right.", "quantities": [{"quantity": "its energy over the compounds into which it could split, in meV per formula unit", "methods_and_checks": ["DFT in VASP at 0 K, in small ordered cells, from structures that the learned potential PET-MAD proposed. Each functional has its own relaxations, but for HSE06, which is on the r²SCAN+rVV10 structures. For such cells it has no check against measurements."], "members": [{"member": "3 and 1", "r²SCAN+rVV10": 125.3, "PBEsol": 106.6, "LDA": 114.5, "HSE06": 122.6}, {"member": "1 and 1", "r²SCAN+rVV10": 149.6, "PBEsol": 124.7, "LDA": 132.5, "HSE06": 142.7}, {"member": "2 and 2", "r²SCAN+rVV10": 166.4, "PBEsol": 143.5, "LDA": 153.8, "HSE06": 162.9}], "agreement": {"margin": 1.5, "all methods": {"on_each_member's_sign": {"agree": 3, "disagree": 0}, "on_each_pair's_order": {"agree": 3, "disagree": 0}}, "PBEsol against r²SCAN+rVV10": {"on_each_member's_sign": {"agree": 3, "disagree": 0}, "on_each_pair's_order": {"agree": 3, "disagree": 0}, "mean_difference": -22.2, "mean_absolute_difference_as_percent_of_the_mean_size": 15.1, "mean_absolute_difference_in_changes_between_members_as_percent_of_their_mean_size": 15.1}, "LDA against r²SCAN+rVV10": {"on_each_member's_sign": {"agree": 3, "disagree": 0}, "on_each_pair's_order": {"agree": 3, "disagree": 0}, "mean_difference": -13.5, "mean_absolute_difference_as_percent_of_the_mean_size": 9.2, "mean_absolute_difference_in_changes_between_members_as_percent_of_their_mean_size": 15.3}, "HSE06 against r²SCAN+rVV10": {"on_each_member's_sign": {"agree": 3, "disagree": 0}, "on_each_pair's_order": {"agree": 3, "disagree": 0}, "mean_difference": -4.37, "mean_absolute_difference_as_percent_of_the_mean_size": 3.0, "mean_absolute_difference_in_changes_between_members_as_percent_of_their_mean_size": 10.2}}}]}